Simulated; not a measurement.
{"formula": "Ag3AsSe4", "space_group": "Pmn2_1", "property": "infrared spectrum", "method": {"name": "r²SCAN+rVV10, from the harmonic vibrations at Γ and the Born charges, with the response to a field in r²SCAN", "program": "dft", "known_error": "In our tests of r²SCAN on 200 measured infrared and Raman lines of 41 crystals, half of the frequencies were within 1.6% and nine in ten within 7%, soft ones worst, but no intensity was compared with a measurement."}, "notes": ["By symmetry, the optical modes are 10A2, seen in Raman spectra alone; and 13A1 + 9B1 + 13B2, seen in both Raman and infrared spectra.", "Only a few kinds of bond are examined in naming a mode's motion, so it may also stretch others.", "The lines are at their harmonic, transverse frequencies. Stability away from Γ wasn't calculated. Intensities are areas, averaged over directions and for a mole of the formula as it's written. A relative one has the largest as 100, and is null where symmetry forbids the line. Brackets give the direction of the field that is absorbed. Only the main shares of the kinetic energy are given.", "The remaining notes are on the crystal's structure and ground state.", "r²SCAN+rVV10 puts Cu's and Ag's filled d levels too high, so such a compound's gap is typically 0.6 to 1.1 eV too narrow, and can close."], "caution": "Some of these results are doubtful; see the notes after them.", "structure": {"cell": {"a": 7.97, "b": 7.409, "c": 6.664}, "sites": [["Ag", "2a", 0, 0.1627, 0], ["Ag", "4b", 0.2001, 0.2792, 0.3701], ["As", "2a", 0, 0.7996, 0.3993], ["Se", "2a", 0, 0.0755, 0.5756], ["Se", "2a", 0, 0.8132, 0.0466], ["Se", "4b", 0.2354, 0.6292, 0.4978]], "relaxed_in": "r²SCAN+rVV10", "starting_structure": "a guess, made by putting other elements into another crystal's structure, and relaxing or resizing it with learned potentials"}, "values": {"infrared_active_lines": 35, "strongest_line_cm-1": 260, "its_intensity_km_per_mol": 218, "total_intensity_km_per_mol": 700, "highest_polar_longitudinal_frequency_cm-1": 283, "lines": [{"frequency_cm-1": 7, "symmetry": "A2", "relative_intensity": null, "raman_active": true, "kinetic_energy": "Se 54%, Ag 41%"}, {"frequency_cm-1": 25, "symmetry": "B1 (∥ a)", "relative_intensity": 0, "raman_active": true, "kinetic_energy": "Ag 66%, Se 34%"}, {"frequency_cm-1": 27, "symmetry": "A2", "relative_intensity": null, "raman_active": true, "kinetic_energy": "Ag 75%, Se 23%"}, {"frequency_cm-1": 36, "symmetry": "B2 (∥ b)", "relative_intensity": 0, "raman_active": true, "kinetic_energy": "Ag 64%, Se 35%"}, {"frequency_cm-1": 39, "symmetry": "A1 (∥ c)", "relative_intensity": 0, "raman_active": true, "kinetic_energy": "Ag 68%, Se 31%"}, {"frequency_cm-1": 42, "symmetry": "B1 (∥ a)", "relative_intensity": 0, "raman_active": true, "kinetic_energy": "Ag 69%, Se 31%"}, {"frequency_cm-1": 45, "symmetry": "A2", "relative_intensity": null, "raman_active": true, "kinetic_energy": "Ag 83%, Se 16%"}, {"frequency_cm-1": 47, "symmetry": "A1 (∥ c)", "relative_intensity": 0, "raman_active": true, "kinetic_energy": "Ag 64%, Se 27%"}, {"frequency_cm-1": 52, "symmetry": "B2 (∥ b)", "relative_intensity": 0, "raman_active": true, "kinetic_energy": "Ag 79%, Se 16%"}, {"frequency_cm-1": 54, "symmetry": "A2", "relative_intensity": null, "raman_active": true, "kinetic_energy": "Ag 63%, Se 30%"}, {"frequency_cm-1": 56, "symmetry": "B2 (∥ b)", "relative_intensity": 0, "raman_active": true, "kinetic_energy": "Ag 66%, Se 24%"}, {"frequency_cm-1": 58, "symmetry": "B1 (∥ a)", "relative_intensity": 3, "raman_active": true, "kinetic_energy": "Ag 72%, Se 17%"}, {"frequency_cm-1": 58, "symmetry": "A1 (∥ c)", "relative_intensity": 5, "raman_active": true, "kinetic_energy": "Ag 83%"}, {"frequency_cm-1": 60, "symmetry": "A1 (∥ c)", "relative_intensity": 0, "raman_active": true, "kinetic_energy": "Ag 75%, Se 19%"}, {"frequency_cm-1": 71, "symmetry": "B2 (∥ b)", "relative_intensity": 10, "raman_active": true, "kinetic_energy": "Ag 87%"}, {"frequency_cm-1": 83, "symmetry": "A1 (∥ c)", "relative_intensity": 4, "raman_active": true, "kinetic_energy": "Se 40%, Ag 39%, As 20%"}, {"frequency_cm-1": 90, "symmetry": "B2 (∥ b)", "relative_intensity": 0, "raman_active": true, "kinetic_energy": "Se 48%, Ag 35%, As 18%"}, {"frequency_cm-1": 92, "symmetry": "B1 (∥ a)", "relative_intensity": 14, "raman_active": true, "kinetic_energy": "Ag 57%, Se 35%"}, {"frequency_cm-1": 93, "symmetry": "A2", "relative_intensity": null, "raman_active": true, "kinetic_energy": "Se 52%, Ag 24%, As 24%"}, {"frequency_cm-1": 104, "symmetry": "B2 (∥ b)", "relative_intensity": 4, "raman_active": true, "kinetic_energy": "Se 41%, Ag 39%, As 19%"}, {"frequency_cm-1": 111, "symmetry": "A1 (∥ c)", "relative_intensity": 0, "raman_active": true, "kinetic_energy": "Se 49%, Ag 31%, As 20%"}, {"frequency_cm-1": 113, "symmetry": "A2", "relative_intensity": null, "raman_active": true, "kinetic_energy": "Se 76%, Ag 24%"}, {"frequency_cm-1": 122, "symmetry": "A1 (∥ c)", "relative_intensity": 5, "raman_active": true, "kinetic_energy": "Se 89%"}, {"frequency_cm-1": 124, "symmetry": "B1 (∥ a)", "relative_intensity": 1, "raman_active": true, "kinetic_energy": "Se 88%"}, {"frequency_cm-1": 126, "symmetry": "A2", "relative_intensity": null, "raman_active": true, "kinetic_energy": "Se 67%, Ag 33%"}, {"frequency_cm-1": 132, "symmetry": "B1 (∥ a)", "relative_intensity": 0, "raman_active": true, "kinetic_energy": "Se 65%, Ag 31%"}, {"frequency_cm-1": 133, "symmetry": "B2 (∥ b)", "relative_intensity": 0, "raman_active": true, "kinetic_energy": "Se 92%"}, {"frequency_cm-1": 146, "symmetry": "B1 (∥ a)", "relative_intensity": 9, "raman_active": true, "kinetic_energy": "Se 78%, Ag 21%"}, {"frequency_cm-1": 156, "symmetry": "B2 (∥ b)", "relative_intensity": 5, "raman_active": true, "kinetic_energy": "Se 73%, Ag 26%"}, {"frequency_cm-1": 157, "symmetry": "A1 (∥ c)", "relative_intensity": 2, "raman_active": true, "kinetic_energy": "Se 69%, Ag 30%"}, {"frequency_cm-1": 161, "symmetry": "A2", "relative_intensity": null, "raman_active": true, "kinetic_energy": "Se 70%, Ag 29%"}, {"frequency_cm-1": 170, "symmetry": "A1 (∥ c)", "relative_intensity": 1, "raman_active": true, "kinetic_energy": "Se 75%, Ag 25%"}, {"frequency_cm-1": 170, "symmetry": "A2", "relative_intensity": null, "raman_active": true, "kinetic_energy": "Se 73%, Ag 27%"}, {"frequency_cm-1": 177, "symmetry": "B2 (∥ b)", "relative_intensity": 4, "raman_active": true, "kinetic_energy": "Se 86%"}, {"frequency_cm-1": 180, "symmetry": "B2 (∥ b)", "relative_intensity": 7, "raman_active": true, "kinetic_energy": "Se 67%, Ag 32%"}, {"frequency_cm-1": 184, "symmetry": "B1 (∥ a)", "relative_intensity": 3, "raman_active": true, "kinetic_energy": "Se 68%, Ag 31%"}, {"frequency_cm-1": 184, "symmetry": "A1 (∥ c)", "relative_intensity": 13, "raman_active": true, "kinetic_energy": "Se 70%, Ag 29%"}, {"frequency_cm-1": 197, "symmetry": "A1 (∥ c)", "relative_intensity": 2, "raman_active": true, "kinetic_energy": "Se 98%"}, {"frequency_cm-1": 202, "symmetry": "B2 (∥ b)", "relative_intensity": 8, "raman_active": true, "kinetic_energy": "Se 91%"}, {"frequency_cm-1": 260, "symmetry": "B1 (∥ a)", "relative_intensity": 100, "raman_active": true, "kinetic_energy": "As 61%, Se 39%", "motion": "stretches As–Se"}, {"frequency_cm-1": 265, "symmetry": "A2", "relative_intensity": null, "raman_active": true, "kinetic_energy": "As 61%, Se 39%", "motion": "stretches As–Se"}, {"frequency_cm-1": 267, "symmetry": "A1 (∥ c)", "relative_intensity": 60, "raman_active": true, "kinetic_energy": "As 63%, Se 36%", "motion": "stretches As–Se"}, {"frequency_cm-1": 271, "symmetry": "B2 (∥ b)", "relative_intensity": 17, "raman_active": true, "kinetic_energy": "As 62%, Se 38%", "motion": "stretches As–Se"}, {"frequency_cm-1": 273, "symmetry": "A1 (∥ c)", "relative_intensity": 9, "raman_active": true, "kinetic_energy": "As 61%, Se 39%", "motion": "stretches As–Se"}, {"frequency_cm-1": 279, "symmetry": "B2 (∥ b)", "relative_intensity": 30, "raman_active": true, "kinetic_energy": "As 66%, Se 34%", "motion": "stretches As–Se"}]}, "ground_state": {"method": "r²SCAN+rVV10", "program": "dft", "energy_above_hull_meV_per_atom": 39, "magnetic_order": "none"}, "notes_on_the_results": {"notes": ["The Born charges, as means over directions and each element's atoms, are 1.09 for Ag, 2.37 for As and −1.41 for Se. A line's dipole needn't follow from the mean Born charges, since their principal values run from 0.71 to 1.37 for Ag and from −2.52 to −0.46 for Se.", "The lowest vibration at Γ, at 7 cm⁻¹, is too near zero to tell whether the crystal would distort.", "The stiffness against its softest strain is too small, or too uncertain, to tell whether the structure is mechanically stable.", "The remaining notes are on the crystal's structure and ground state.", "An estimate puts this formula's other structure higher. It rests on a stored DFT result in the DFT code's r²SCAN, shifted by a fit to the scale of the DFT code's r²SCAN+rVV10. Only the shift depends on a structure that a learned potential relaxed."]}, "run_times": {"this_property": ["r²SCAN+rVV10 finite-difference Γ-point phonons with their ground state (16 atoms, 120 k-points): 11 min on 16 vCPUs (Intel Xeon).", "r²SCAN DFPT permittivity and Born charges with their ground state (16 atoms, 120 k-points, further k-points of its own for the field's response): 3.4 min on 16 vCPUs (AMD EPYC).", "Together these used 3.8 vCPU-hours."]}}